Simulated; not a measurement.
{"material": "P4/nmm CaHCl(001) on P2₁/c Sr₂B₂O₅(001)", "family": "junctions of semiconductors and insulators", "design": {"substrate": "Sr2B2O5", "film": "CaHCl", "fit": 1}, "method": "One abrupt interface between two stoichiometric slabs in vacuum, at 0 K, with the film strained to the substrate. Indices are on the axes of each space group's standard setting. Each crystal was relaxed beforehand in r²SCAN+rVV10 in VASP. The learned potential PET-MAD ranked its faces and endings, and with D3 chose the arrangement, and but for magnetic metals and some other magnets set the film's thinning and inner displacements and each slab's far face, which DFT holds as they are. r²SCAN+rVV10 in our DFT code (PAW, 480 eV, dipole correction) relaxed up to 6 Å on each side of the interface, and the same atoms of each slab alone, for up to three pairs of endings. The values are those of the pair with the highest work of separation less the cost of its two cuts, which is the potential's less what the bare slabs gain in DFT. Band edges are those of the unstrained bulk crystals in HSE06, plus any spin–orbit shift from r²SCAN in VASP, lined up by the atoms' potentials in each slab's middle, and followed to the interface along any field there.", "check_against_measurements": {"summary": "The valence offsets were compared with published measurements on 103 pairs, whatever face was measured, and the conduction offsets on 40, many of them derived from measured gaps. They were 0.91 and 0.93 eV off (root mean square). Half of the valence offsets were within 0.38 eV, but 19 missed by over 1 eV, and the worst by 3.9 eV. Sorted afterwards, those with a face that is said to be made neutral by a partly filled plane, or with a warning of a field, did no better than predicting no change, and those with a gap of over 6 eV were about 1.2 eV off. The work and the dipole are unchecked. About a fifth of the library was added after this comparison: most of its magnets, ordered alloys and semimetals, every crystal of over 24 atoms, and those with Pr, Nd or a noble gas.", "properties": {"valence offset": {"bar": "missed, with a mean error in a change of 0.92 eV, against a bar of 0.35 and 1.76 for predicting no change", "least_change_taken_as_resolved": "0.95 eV"}, "conduction offset": {"bar": "missed, with a mean error in a change of 0.70 eV, against a bar of 0.35 and 1.42 for predicting no change", "least_change_taken_as_resolved": "0.95 eV"}}}, "warnings": ["Only those faces of Sr₂B₂O₅ that have small cells were tried, so it may have one of lower energy.", "Nothing tests how far the two crystals would react in time, or whether this interface could be grown. Other faces, endings or oxygen contents can give very different values."], "substrate": {"formula": "Sr2B2O5", "space_group": "P2_1/c", "lattice_lengths_A": [7.723, 5.335, 11.824], "face": "(001)", "cells_in_the_ending": 1, "outer_planes_before_relaxing": "SrO₂, SrO at 0.4 Å, B₂O at 1.0 Å, O₂ at 2.0 Å", "on_the_relaxed_bare_face": "each element's outermost atom lies at a depth of 0.0 Å for O, 0.3 Å for Sr and 0.9 Å for B", "hse06_gap_eV": 6.17, "r2scan_rvv10_gap_without_spin_orbit_coupling_eV": 4.93, "spin_orbit_coupling_included": true, "bare_ionisation_energy_eV": 6.19, "bare_electron_affinity_eV": 0.02}, "film": {"formula": "CaHCl", "space_group": "P4/nmm", "lattice_lengths_A": [3.808, 3.808, 6.808], "face": "(001)", "cells_in_the_ending": 1, "outer_planes_before_relaxing": "Cl, Ca at 1.1 Å, H₂ at 2.4 Å", "on_the_relaxed_bare_face": "each element's outermost atom lies at a depth of 0.0 Å for Cl, 1.2 Å for Ca and 2.5 Å for H", "note": "The lattice lengths are the unstrained crystal's, and the bare levels the strained film's.", "hse06_gap_eV": 4.92, "r2scan_rvv10_gap_without_spin_orbit_coupling_eV": 4.17, "spin_orbit_coupling_included": false, "bare_ionisation_energy_eV": 7.16, "bare_electron_affinity_eV": 2.23}, "fit": "6 cells of CaHCl(001) on 2 of Sr₂B₂O₅(001), with [110] along [010], in 82.4 Å² and 252 atoms; the film is strained by −0.9% and −4.4% in the plane and +4.6% along its normal", "values": {"valence_offset_eV": -0.72, "conduction_offset_eV": -1.97, "work_of_separation_J_per_m2": 0.26, "shortest_distance_across_A": 3.07, "interface_dipole_eV": 0.24, "alignment": "staggered (type II), with the lower conduction edge in CaHCl and the higher valence edge in Sr₂B₂O₅"}, "standard_errors": {}, "definitions": {"valence_offset_eV": "The film's valence edge less the substrate's.", "conduction_offset_eV": "The film's conduction edge less the substrate's.", "work_of_separation_J_per_m2": "The energy to part the interface into two relaxed slabs, with the film still strained.", "shortest_distance_across_A": "The shortest distance between an atom of the substrate and one of the film.", "interface_dipole_eV": "How far joining raises the film's levels against the substrate's, from where a common vacuum level puts them."}, "search": ["the learned potential PET-MAD, with D3's dispersion, relaxed 32 placings, and has a work of separation of 0.31 J/m² for this one", "Sr₂B₂O₅ ends, before relaxing and in one cell of its face, in SrO₂, SrO at 0.4 Å, B₂O at 1.0 Å, O₂ at 2.0 Å", "CaHCl ends, before relaxing and in one cell of its face, in Cl, Ca at 1.1 Å, H₂ at 2.4 Å"], "other_endings": [], "bonding": "shortest distance across 3.07 Å (Cl–O, the film's atom first); contacts within 1.17 times their covalent radii and 0.7 Å of both atoms' shortest: Cl–Sr 6.1 per nm² at 3.28–3.46 Å", "structure": {"cell_A": [[5.335, 0.0, 0.0], [0.0, 15.445, 0.0], [0.0, 0.0, 57.6]], "symbols": "O Sr O O Sr B B O O O O B B Sr O O Sr O O Sr O O Sr B B O O O O B B Sr O O Sr O O Sr O O Sr B B O O O O B B Sr O O Sr O O Sr O O Sr B B O O O O B B Sr O O Sr O O Sr O O Sr B B O O O O B B Sr O O Sr O O Sr O O Sr B B O O O O B B Sr O O Sr O O Sr O O Sr B B O O O O B B Sr O O Sr O O Sr O O Sr B B O O O O B B Sr O O Sr O Cl Ca H H Ca Cl Cl Ca H H Ca Cl Cl Ca H H Ca Cl Cl Ca H H Ca Cl Cl Ca H H Ca Cl Cl Ca H H Ca Cl Cl Ca H H Ca Cl Cl Ca H H Ca Cl Cl Ca H H Ca Cl Cl Ca H H Ca Cl Cl Ca H H Ca Cl Cl Ca H H Ca Cl Cl Ca H H Ca Cl Cl Ca H H Ca Cl Cl Ca H H Ca Cl Cl Ca H H Ca Cl Cl Ca H H Ca Cl Cl Ca H H Ca Cl", "substrate_atoms": 144, "positions_from_the_learned_potential_A": [[4.66, 6.99, 7.03], [3.1, 1.36, 7.29], [4.44, 3.32, 7.49], [1.51, 3.15, 7.31], [2.91, 5.23, 7.54], [0.36, 3.57, 7.88], [0.14, 7.44, 8.0], [1.49, 7.33, 8.12], [4.73, 0.46, 9.01], [0.6, 4.43, 9.03], [3.78, 5.24, 9.86], [5.13, 5.14, 9.98], [4.94, 1.27, 10.15], [2.41, 7.31, 10.57], [3.79, 1.73, 10.71], [0.82, 1.46, 10.72], [2.19, 3.53, 10.91], [0.54, 5.65, 11.01], [3.18, 7.28, 12.93], [4.85, 1.72, 13.02], [3.49, 3.8, 13.18], [1.13, 3.5, 13.25], [5.09, 5.65, 13.36], [2.3, 3.96, 13.79], [2.42, 0.1, 13.93], [1.07, 0.01, 14.06], [3.22, 0.87, 14.85], [2.12, 4.72, 14.98], [4.26, 5.58, 15.76], [2.92, 5.49, 15.9], [3.04, 1.63, 16.03], [0.24, 7.67, 16.47], [4.2, 2.08, 16.57], [1.85, 1.79, 16.65], [0.48, 3.87, 16.81], [2.16, 6.03, 16.9], [4.83, 7.64, 18.83], [3.15, 2.08, 18.92], [4.52, 4.15, 19.08], [1.54, 3.86, 19.15], [2.91, 6.0, 19.26], [0.37, 4.31, 19.69], [0.25, 0.46, 19.83], [1.6, 0.37, 19.96], [4.78, 1.22, 20.75], [0.55, 5.08, 20.88], [3.74, 5.93, 21.67], [5.09, 5.84, 21.8], [4.96, 1.99, 21.94], [2.43, 0.3, 22.37], [3.8, 2.44, 22.48], [0.82, 2.15, 22.55], [2.19, 4.23, 22.71], [0.51, 6.38, 22.8], [3.15, 0.26, 24.71], [4.84, 2.42, 24.85], [3.49, 4.51, 24.97], [1.14, 4.2, 25.04], [5.11, 6.36, 25.16], [2.3, 4.68, 25.57], [2.41, 0.77, 25.74], [1.06, 0.68, 25.87], [3.21, 1.47, 26.68], [2.1, 5.49, 26.72], [4.21, 6.33, 27.58], [2.85, 6.28, 27.69], [3.07, 2.37, 27.81], [0.3, 0.7, 28.21], [4.28, 2.83, 28.2], [1.87, 2.59, 28.37], [0.5, 4.59, 28.42], [2.03, 6.82, 28.61], [4.66, 14.72, 7.03], [3.1, 9.08, 7.29], [4.44, 11.05, 7.49], [1.51, 10.87, 7.31], [2.91, 12.95, 7.54], [0.36, 11.29, 7.88], [0.14, 15.16, 8.0], [1.49, 15.05, 8.12], [4.73, 8.19, 9.01], [0.6, 12.16, 9.03], [3.78, 12.96, 9.86], [5.13, 12.86, 9.98], [4.94, 8.99, 10.15], [2.41, 15.03, 10.57], [3.79, 9.45, 10.71], [0.82, 9.18, 10.72], [2.19, 11.25, 10.91], [0.54, 13.37, 11.01], [3.18, 15.01, 12.93], [4.85, 9.44, 13.02], [3.49, 11.52, 13.18], [1.13, 11.23, 13.25], [5.09, 13.37, 13.36], [2.3, 11.68, 13.79], [2.42, 7.82, 13.93], [1.07, 7.73, 14.06], [3.22, 8.59, 14.85], [2.12, 12.44, 14.98], [4.26, 13.3, 15.76], [2.92, 13.21, 15.9], [3.04, 9.35, 16.03], [0.24, 15.39, 16.47], [4.2, 9.81, 16.57], [1.85, 9.52, 16.65], [0.48, 11.59, 16.81], [2.16, 13.75, 16.9], [4.83, 15.36, 18.83], [3.15, 9.8, 18.92], [4.52, 11.87, 19.08], [1.54, 11.58, 19.15], [2.91, 13.72, 19.26], [0.37, 12.04, 19.69], [0.25, 8.18, 19.83], [1.6, 8.09, 19.96], [4.78, 8.95, 20.75], [0.55, 12.8, 20.88], [3.74, 13.66, 21.67], [5.09, 13.57, 21.8], [4.96, 9.71, 21.94], [2.43, 8.02, 22.37], [3.8, 10.16, 22.48], [0.82, 9.87, 22.55], [2.19, 11.95, 22.71], [0.51, 14.11, 22.8], [3.26, 8.04, 24.72], [4.89, 10.13, 24.81], [3.47, 12.17, 25.07], [1.11, 11.97, 24.97], [5.04, 14.07, 25.16], [2.25, 12.4, 25.58], [2.5, 8.54, 25.74], [1.15, 8.43, 25.83], [3.31, 9.24, 26.71], [1.99, 13.22, 26.71], [4.1, 14.07, 27.6], [2.75, 13.9, 27.75], [2.95, 10.09, 27.85], [0.17, 8.46, 28.16], [4.03, 10.47, 28.58], [1.66, 10.38, 28.05], [0.31, 12.29, 28.42], [1.94, 14.26, 28.77], [4.31, 10.77, 50.57], [4.31, 8.2, 49.38], [2.97, 9.48, 48.04], [0.31, 9.48, 48.04], [4.31, 10.77, 46.7], [4.31, 8.19, 45.58], [4.31, 10.77, 43.4], [4.31, 8.19, 42.28], [2.97, 9.48, 40.93], [0.31, 9.48, 40.93], [4.31, 10.77, 39.58], [4.31, 8.19, 38.46], [4.31, 10.77, 36.28], [4.31, 8.21, 35.16], [2.97, 9.47, 33.75], [0.29, 9.47, 33.76], [4.29, 10.76, 32.37], [4.34, 8.11, 31.26], [4.31, 0.48, 50.57], [4.31, 13.35, 49.38], [2.97, 14.63, 48.04], [0.31, 14.63, 48.04], [4.31, 0.47, 46.7], [4.31, 13.34, 45.58], [4.31, 0.47, 43.4], [4.31, 13.34, 42.28], [2.97, 14.63, 40.93], [0.31, 14.62, 40.93], [4.31, 0.47, 39.58], [4.31, 13.34, 38.46], [4.31, 0.47, 36.28], [4.31, 13.33, 35.15], [2.97, 14.62, 33.81], [0.31, 14.62, 33.82], [4.31, 0.5, 32.55], [4.36, 13.38, 31.23], [1.64, 13.35, 50.57], [1.64, 10.77, 49.38], [0.3, 12.05, 48.04], [2.97, 12.06, 48.04], [1.64, 13.34, 46.7], [1.64, 10.77, 45.58], [1.64, 13.34, 43.4], [1.64, 10.77, 42.28], [0.31, 12.05, 40.93], [2.97, 12.05, 40.93], [1.64, 13.34, 39.58], [1.64, 10.77, 38.46], [1.64, 13.34, 36.28], [1.64, 10.77, 35.1], [0.29, 12.06, 33.76], [2.98, 12.06, 33.75], [1.65, 13.38, 32.42], [1.6, 10.79, 31.27], [4.31, 5.62, 50.57], [4.31, 3.05, 49.38], [2.97, 4.33, 48.04], [0.31, 4.33, 48.04], [4.31, 5.62, 46.7], [4.31, 3.04, 45.58], [4.31, 5.62, 43.4], [4.31, 3.04, 42.28], [2.97, 4.33, 40.93], [0.31, 4.33, 40.93], [4.31, 5.62, 39.58], [4.31, 3.04, 38.46], [4.31, 5.62, 36.28], [4.3, 3.04, 35.22], [2.96, 4.33, 33.89], [0.3, 4.33, 33.89], [4.3, 5.6, 32.6], [4.33, 3.07, 31.4], [1.64, 3.05, 50.57], [1.64, 0.47, 49.38], [0.3, 1.76, 48.04], [2.97, 1.76, 48.04], [1.64, 3.05, 46.7], [1.64, 0.47, 45.58], [1.64, 3.04, 43.4], [1.64, 0.47, 42.28], [0.31, 1.76, 40.93], [2.97, 1.75, 40.93], [1.64, 3.04, 39.58], [1.64, 0.47, 38.46], [1.64, 3.04, 36.28], [1.64, 0.46, 35.19], [0.3, 1.76, 33.88], [2.97, 1.75, 33.87], [1.64, 3.04, 32.57], [1.6, 0.56, 31.37], [1.64, 8.2, 50.57], [1.64, 5.62, 49.38], [0.3, 6.91, 48.04], [2.97, 6.91, 48.04], [1.64, 8.19, 46.7], [1.64, 5.62, 45.58], [1.64, 8.19, 43.4], [1.64, 5.62, 42.28], [0.31, 6.91, 40.93], [2.97, 6.9, 40.93], [1.64, 8.19, 39.58], [1.64, 5.62, 38.46], [1.64, 8.19, 36.28], [1.63, 5.63, 35.2], [0.31, 6.92, 33.83], [2.95, 6.92, 33.82], [1.64, 8.17, 32.42], [1.6, 5.53, 31.39]], "relaxed_positions_A": [[4.66, 6.99, 7.03], [3.1, 1.36, 7.29], [4.44, 3.32, 7.49], [1.51, 3.15, 7.31], [2.91, 5.23, 7.54], [0.36, 3.57, 7.88], [0.14, 7.44, 8.0], [1.49, 7.33, 8.12], [4.73, 0.46, 9.01], [0.6, 4.43, 9.03], [3.78, 5.24, 9.86], [5.13, 5.14, 9.98], [4.94, 1.27, 10.15], [2.41, 7.31, 10.57], [3.79, 1.73, 10.71], [0.82, 1.46, 10.72], [2.19, 3.53, 10.91], [0.54, 5.65, 11.01], [3.18, 7.28, 12.93], [4.85, 1.72, 13.02], [3.49, 3.8, 13.18], [1.13, 3.5, 13.25], [5.09, 5.65, 13.36], [2.3, 3.96, 13.79], [2.42, 0.1, 13.93], [1.07, 0.01, 14.06], [3.22, 0.87, 14.85], [2.12, 4.72, 14.98], [4.26, 5.58, 15.76], [2.92, 5.49, 15.9], [3.04, 1.63, 16.03], [0.24, 7.67, 16.47], [4.2, 2.08, 16.57], [1.85, 1.79, 16.65], [0.48, 3.87, 16.81], [2.16, 6.03, 16.9], [4.83, 7.64, 18.83], [3.15, 2.08, 18.92], [4.52, 4.15, 19.08], [1.54, 3.86, 19.15], [2.91, 6.0, 19.26], [0.37, 4.31, 19.69], [0.25, 0.46, 19.83], [1.6, 0.37, 19.96], [4.78, 1.22, 20.75], [0.55, 5.08, 20.88], [3.74, 5.93, 21.67], [5.09, 5.84, 21.8], [4.96, 1.99, 21.94], [2.43, 0.3, 22.37], [3.8, 2.44, 22.48], [0.82, 2.15, 22.55], [2.19, 4.23, 22.71], [0.51, 6.38, 22.8], [3.15, 0.26, 24.71], [4.84, 2.42, 24.83], [3.49, 4.51, 24.96], [1.14, 4.19, 25.07], [5.11, 6.36, 25.15], [2.3, 4.68, 25.58], [2.41, 0.77, 25.73], [1.06, 0.69, 25.87], [3.22, 1.47, 26.68], [2.11, 5.5, 26.72], [4.23, 6.32, 27.6], [2.86, 6.27, 27.7], [3.08, 2.36, 27.81], [0.32, 0.69, 28.2], [4.29, 2.82, 28.21], [1.88, 2.58, 28.37], [0.52, 4.59, 28.41], [2.05, 6.81, 28.62], [4.66, 14.72, 7.03], [3.1, 9.08, 7.29], [4.44, 11.05, 7.49], [1.51, 10.87, 7.31], [2.91, 12.95, 7.54], [0.36, 11.29, 7.88], [0.14, 15.16, 8.0], [1.49, 15.05, 8.12], [4.73, 8.19, 9.01], [0.6, 12.16, 9.03], [3.78, 12.96, 9.86], [5.13, 12.86, 9.98], [4.94, 8.99, 10.15], [2.41, 15.03, 10.57], [3.79, 9.45, 10.71], [0.82, 9.18, 10.72], [2.19, 11.25, 10.91], [0.54, 13.37, 11.01], [3.18, 15.01, 12.93], [4.85, 9.44, 13.02], [3.49, 11.52, 13.18], [1.13, 11.23, 13.25], [5.09, 13.37, 13.36], [2.3, 11.68, 13.79], [2.42, 7.82, 13.93], [1.07, 7.73, 14.06], [3.22, 8.59, 14.85], [2.12, 12.44, 14.98], [4.26, 13.3, 15.76], [2.92, 13.21, 15.9], [3.04, 9.35, 16.03], [0.24, 15.39, 16.47], [4.2, 9.81, 16.57], [1.85, 9.52, 16.65], [0.48, 11.59, 16.81], [2.16, 13.75, 16.9], [4.83, 15.36, 18.83], [3.15, 9.8, 18.92], [4.52, 11.87, 19.08], [1.54, 11.58, 19.15], [2.91, 13.72, 19.26], [0.37, 12.04, 19.69], [0.25, 8.18, 19.83], [1.6, 8.09, 19.96], [4.78, 8.95, 20.75], [0.55, 12.8, 20.88], [3.74, 13.66, 21.67], [5.09, 13.57, 21.8], [4.96, 9.71, 21.94], [2.43, 8.02, 22.37], [3.8, 10.16, 22.48], [0.82, 9.87, 22.55], [2.19, 11.95, 22.71], [0.51, 14.11, 22.8], [3.25, 8.03, 24.73], [4.88, 10.14, 24.8], [3.47, 12.18, 25.06], [1.11, 11.97, 25.0], [5.04, 14.08, 25.15], [2.25, 12.4, 25.59], [2.5, 8.54, 25.75], [1.14, 8.44, 25.84], [3.3, 9.24, 26.71], [2.02, 13.22, 26.73], [4.12, 14.07, 27.62], [2.78, 13.89, 27.77], [2.96, 10.08, 27.86], [0.18, 8.45, 28.15], [4.05, 10.47, 28.57], [1.68, 10.36, 28.09], [0.33, 12.28, 28.42], [1.97, 14.26, 28.79], [4.31, 10.77, 50.56], [4.3, 8.2, 49.36], [2.97, 9.48, 48.03], [0.3, 9.48, 48.03], [4.3, 10.77, 46.69], [4.31, 8.19, 45.57], [4.3, 10.77, 43.39], [4.3, 8.19, 42.27], [2.97, 9.48, 40.92], [0.3, 9.48, 40.92], [4.3, 10.77, 39.57], [4.31, 8.19, 38.45], [4.3, 10.77, 36.26], [4.3, 8.21, 35.13], [2.98, 9.48, 33.75], [0.29, 9.48, 33.76], [4.3, 10.76, 32.36], [4.35, 8.12, 31.25], [4.31, 0.48, 50.56], [4.3, 13.35, 49.36], [2.97, 14.63, 48.03], [0.3, 14.63, 48.03], [4.3, 0.47, 46.69], [4.31, 13.34, 45.57], [4.3, 0.47, 43.39], [4.3, 13.34, 42.27], [2.97, 14.63, 40.92], [0.3, 14.62, 40.92], [4.3, 0.47, 39.57], [4.31, 13.34, 38.45], [4.3, 0.47, 36.26], [4.31, 13.33, 35.12], [2.97, 14.62, 33.8], [0.31, 14.62, 33.81], [4.3, 0.5, 32.54], [4.37, 13.39, 31.23], [1.64, 13.35, 50.56], [1.64, 10.77, 49.36], [0.3, 12.05, 48.03], [2.97, 12.06, 48.03], [1.63, 13.34, 46.69], [1.64, 10.77, 45.57], [1.63, 13.34, 43.39], [1.63, 10.77, 42.27], [0.3, 12.06, 40.92], [2.97, 12.05, 40.92], [1.64, 13.34, 39.57], [1.64, 10.77, 38.45], [1.63, 13.34, 36.26], [1.63, 10.77, 35.08], [0.29, 12.06, 33.76], [2.98, 12.06, 33.75], [1.65, 13.38, 32.4], [1.6, 10.79, 31.27], [4.31, 5.62, 50.56], [4.3, 3.05, 49.36], [2.97, 4.33, 48.03], [0.3, 4.33, 48.03], [4.3, 5.62, 46.69], [4.31, 3.05, 45.57], [4.3, 5.62, 43.39], [4.3, 3.05, 42.27], [2.97, 4.33, 40.92], [0.3, 4.33, 40.92], [4.3, 5.62, 39.57], [4.31, 3.05, 38.45], [4.3, 5.62, 36.26], [4.3, 3.04, 35.2], [2.96, 4.33, 33.87], [0.3, 4.33, 33.88], [4.29, 5.6, 32.57], [4.32, 3.07, 31.39], [1.64, 3.05, 50.56], [1.64, 0.48, 49.36], [0.3, 1.76, 48.03], [2.97, 1.76, 48.03], [1.63, 3.05, 46.69], [1.64, 0.47, 45.57], [1.63, 3.05, 43.39], [1.63, 0.47, 42.27], [0.3, 1.76, 40.92], [2.97, 1.75, 40.92], [1.64, 3.04, 39.57], [1.64, 0.47, 38.45], [1.63, 3.05, 36.26], [1.63, 0.46, 35.17], [0.29, 1.76, 33.88], [2.97, 1.75, 33.86], [1.63, 3.04, 32.56], [1.58, 0.55, 31.36], [1.64, 8.2, 50.56], [1.64, 5.62, 49.36], [0.3, 6.91, 48.03], [2.97, 6.91, 48.03], [1.63, 8.19, 46.69], [1.64, 5.62, 45.57], [1.63, 8.19, 43.39], [1.63, 5.62, 42.27], [0.3, 6.91, 40.92], [2.97, 6.9, 40.92], [1.64, 8.19, 39.57], [1.64, 5.62, 38.45], [1.63, 8.19, 36.26], [1.63, 5.63, 35.18], [0.31, 6.92, 33.82], [2.96, 6.92, 33.81], [1.64, 8.17, 32.43], [1.58, 5.53, 31.37]], "largest_force_eV_per_A": 0.076}, "run_times": ["structure search with the learned potential PET-MAD and D3 (252 atoms): 808 s on 16 vCPUs (AMD EPYC).", "r²SCAN+rVV10 potentials and edges of a bulk crystal in our DFT code, 2 runs (6 to 36 atoms): 4 to 8 s each on 16 vCPUs (AMD EPYC).", "HSE06 band edges of a bulk crystal in our DFT code (36 atoms): 28 s on 60 vCPUs (AMD EPYC).", "HSE06 band edges of a bulk crystal in our DFT code (6 atoms): 6 s on 16 vCPUs (AMD EPYC).", "r²SCAN+rVV10 relaxation of a slab in our DFT code, 3 runs (108 to 252 atoms): 209 to 843 s each on 16 vCPUs (Intel Xeon).", "r²SCAN+rVV10 single point of a slab in our DFT code, 3 runs (108 to 252 atoms): 82 to 460 s each on 16 vCPUs (Intel Xeon)."]}